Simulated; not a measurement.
{"property": "energy of slip along a plane", "host": "BeO", "host_structure": "wurtzite", "slip": "slip by 1/3[1 -1 0 0] on (0 0 0 1), in the glide set", "series": ["The slip by 1/3[1 -1 0 0] on (0 0 0 1), in the glide set in wurtzite crystals", "Slip in wurtzite BeO"], "definition": "It's the generalised stacking-fault energy: the excess over the perfect crystal, for each unit of area, as the crystal above a plane slips on that below. Its highest value is the unstable fault energy, and isn't a dislocation's Peierls barrier. On the straight path the atoms and the cell relax only along the normal. No atom relaxes along the vector, and the plane keeps its smallest cell, so a lower route may exist. Where the plane has unlike gaps between its layers of atoms, the curve is for one of them, which the structure shows.", "method": "r²SCAN, with plane waves and PAW, in a leaning periodic cell of 20 atoms with no vacuum, and one slip plane in its 22 Å. The learned potential PET-MAD mapped 77 shifts, up to 0.5 Å to either side of the straight path. It found no route over 4% lower, and r²SCAN's top fell by under 2% when it was shaken and freed sideways. The plane waves faded out smoothly about a cutoff of 540 eV, with Gaussian smearing of 0.05 eV, and energies are taken to zero width. It was relaxed on 10×10×1 k-points, and its energy is on 17×17×1. The DFT code's search for lower electronic states ran on each final structure, and included magnetic ones. HSE06, PBEsol and LDA repeated the highest points and the end as single points on r²SCAN's structures, at 510, 510 and 510 eV. The structures were scaled by 1.000 for PBEsol and 0.990 for LDA, which brings the pure host to that functional's own volume. HSE06 took the coarser mesh, and its energies add r²SCAN's change from that to the finer one. There is no spin–orbit coupling, and no vibration or temperature. Neighbours are listed out to 2.00 Å, or to 1.22 times the nearest one's distance if that is more.", "known_errors": "The energy of slip hasn't been checked against measurements. Cells half as long again moved six curves' tops by 0.3% on average. A search on a wider grid, with about four times the points, found no lower unbroken path for any of 20 curves drawn at random.", "geometry_r2SCAN": {"vector_in_the_printed_cells_ang": [0.0, 1.554, 0.0], "its_length_ang": 1.554, "gap_between_the_atomic_planes_ang": 0.535}, "straight_path": {"highest_energy_mJ_per_m2": {"r2SCAN": 1735, "HSE06": 1725, "PBEsol": 1718, "LDA": 1863}, "agreement": "The methods agree on the sign. They span 145, or 8% of their mean size.", "its_share_of_the_vector": 0.5, "steepest_slope_r2SCAN_GPa": 35.32, "curve_r2SCAN": {"share_of_the_vector": [0.1, 0.2, 0.3, 0.4, 0.5, 0.6, 0.7, 0.8, 0.9, 1.0], "energy_mJ_per_m2": [256, 776, 1276, 1612, 1735, 1633, 1316, 833, 326, 75.1], "restoring_stress_GPa": [28.75, 35.08, 27.8, 15.02, 0.68, -13.7, -26.63, -34.07, -28.13, 0.0], "expansion_along_the_normal_ang": [0.02, 0.04, 0.08, 0.1, 0.11, 0.1, 0.08, 0.06, 0.02, 0.01], "gap_on_the_mesh_eV": [8.44, 7.83, 7.32, 7.0, 6.88, 6.96, 7.24, 7.72, 8.26, 8.59], "shortest_distance_across_the_plane_ang": ["O–Be 1.58", "O–Be 1.54", "O–Be 1.52", "O–Be 1.50", "O–Be 1.50", "O–Be 1.51", "O–Be 1.52", "O–Be 1.54", "O–Be 1.58", "O–Be 1.64"]}, "at_the_highest_point_r2SCAN": {"on_the_coarser_mesh_mJ_per_m2": 1735, "nearest_inequivalent_atoms": [{"element": "O", "height_ang": -2.51, "neighbours_ang": "1 Be at 1.638, 3 Be at 1.646", "bader_charge_e": -1.75}, {"element": "Be", "height_ang": -1.97, "neighbours_ang": "1 O at 1.634, 3 O at 1.646", "bader_charge_e": 1.76}, {"element": "O", "height_ang": -0.33, "neighbours_ang": "2 Be at 1.501, 1 Be at 1.634", "bader_charge_e": -1.75}, {"element": "Be", "height_ang": 0.33, "neighbours_ang": "2 O at 1.501, 1 O at 1.626", "bader_charge_e": 1.75}, {"element": "O", "height_ang": 1.96, "neighbours_ang": "1 Be at 1.626, 3 Be at 1.647", "bader_charge_e": -1.76}, {"element": "Be", "height_ang": 2.51, "neighbours_ang": "1 O at 1.639, 3 O at 1.647", "bader_charge_e": 1.76}], "cell_ang": [[2.691, 0.0, 0.0], [1.345, 2.33, 0.0], [0.0, 0.777, 21.96]], "atoms_ang": ["Be 1.345 0.777 0.276", "O 1.345 0.777 1.914", "Be 2.691 1.554 2.462", "O 2.691 1.554 4.100", "Be 1.345 0.777 4.649", "O 1.345 0.777 6.287", "Be 2.691 1.554 6.831", "O 2.691 1.554 8.464", "Be 1.345 1.554 9.130", "O 1.345 1.554 10.755", "Be 2.691 2.330 11.302", "O 2.691 2.330 12.941", "Be 1.345 1.554 13.489", "O 1.345 1.554 15.127", "Be 2.691 2.330 15.675", "O 2.691 2.330 17.314", "Be 1.345 1.554 17.862", "O 1.345 1.554 19.500", "Be 2.691 2.330 20.049", "O 2.691 2.330 21.687"]}}, "energy_at_the_straight_path's_end_mJ_per_m2": {"r2SCAN": 75.1, "HSE06": 86.4, "PBEsol": 70.1, "LDA": 65.4}, "perfect_crystal_r2SCAN": {"space_group": "P6_3mc (186)", "unstrained_cell_to_which_the_indices_refer": {"a_ang": 2.691, "b_ang": 2.691, "c_ang": 4.371, "alpha": 90.0, "beta": 90.0, "gamma": 120.0}, "bulk_modulus_at_fixed_shape_and_sites_GPa": 225, "unstrained_gap_eV": 8.56, "atoms": [{"element": "Be", "neighbours_ang": "3 O at 1.643, 1 O at 1.651", "bader_charge_e": 1.76}, {"element": "O", "neighbours_ang": "3 Be at 1.643, 1 Be at 1.651", "bader_charge_e": -1.76}]}, "run_times": ["r²SCAN relaxation of the perfect crystal, in the DFT code (4 atoms): 10 s on 8 vCPUs (AMD EPYC).", "a search of paths of slip on the learned potential PET-MAD (12 atoms): 31 s on 16 vCPUs (AMD EPYC).", "r²SCAN single points of the perfect crystal, in the DFT code (20 atoms): 33 s on 8 vCPUs (AMD EPYC 9755).", "r²SCAN relaxations and single points along a slip, in the DFT code, 2 runs (20 atoms): 35 to 434 s each on 16 vCPUs (AMD EPYC, Intel Xeon).", "HSE06 single points on r²SCAN's structures, in the DFT code (20 atoms): 146 s on 16 vCPUs (AMD EPYC).", "PBEsol search for the perfect crystal's volume, in the DFT code (4 atoms): 4 s on 8 vCPUs (AMD EPYC).", "PBEsol single points on r²SCAN's structures, in the DFT code (20 atoms): 27 s on 16 vCPUs (Intel Xeon).", "LDA search for the perfect crystal's volume, in the DFT code (4 atoms): 4 s on 8 vCPUs (AMD EPYC).", "LDA single points on r²SCAN's structures, in the DFT code (20 atoms): 62 s on 16 vCPUs (Intel Xeon)."]}